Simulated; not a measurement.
{"formula": "FrMgInF6", "space_group": "Imma", "property": "orbital make-up of the electronic states", "method": {"name": "r²SCAN, with Löwdin's projections of the states", "program": "our DFT code", "known_error": "In our tests on 61 crystals, our DFT code and VASP agreed within 0.05 eV on a centre and 1 point on a share nine times in ten, but another choice of orbitals often changes a share by 10 to 60% of itself, and typically moves a centre by 0.1 eV, or by 0.3 for an early metal's d and 0.7 for a metal's p."}, "notes": ["Our DFT code projects the states on free atoms' orbitals, made orthogonal by Löwdin's method, and our own script averages over energy, so counts and shares are approximate.", "A shell's centre is the mean energy of the middle 80% of its filled states, over all its element's atoms, and its marks are the means around their 10% and 90% points. Its count includes its share of the bonds, so a formally empty shell has one too.", "What a shell has below the lowest energy that is counted, as in the 2s bands of N, O and F, is left out, so its count can be short.", "Energies are from the valence-band top, and states are counted down to −12 eV, or −17 for In 5s. A shell may have gaps between its marks, so its centre is a mean and needn't be a level. Weight in a distant band can pull a mark far out, and the centre too.", "The shares of the highest filled and the lowest empty state are means over any states that are degenerate with them. Those within 0.3 eV can differ, since a flatter band nearby can outweigh that state.", "These states are calculated without spin–orbit coupling, which would split In 5p.", "The remaining notes are on the crystal's structure and ground state.", "Nearly all the compounds of Fr from which the hull is built are copies of like elements' compounds, so a missing competing phase is likelier than usual.", "The gap of a halide in r²SCAN is typically 25 to 35% too narrow, by our tests."], "caution": "Some of these results are doubtful; see the notes after them.", "values": {"filled_shells": {"In 5s": {"electrons_per_atom": 0.4, "centre_eV": -4.58, "lower_mark_eV": -4.9, "upper_mark_eV": -3.4}, "In 5p": {"electrons_per_atom": 0.5, "centre_eV": -2.97, "lower_mark_eV": -4.0, "upper_mark_eV": -1.7}, "F 2p": {"electrons_per_atom": 5.7, "centre_eV": -1.61, "lower_mark_eV": -3.5, "upper_mark_eV": -0.4}}, "shares_within_0.3_eV_of_the_valence_band_top_percent": {"F 2p": 98, "the rest": 2}, "shares_within_0.3_eV_of_the_conduction_band_bottom_percent": {"In 5s": 36, "F 2p": 11, "In 5p": 1, "the rest": 52}, "shares_of_the_highest_filled_state_percent": {"F 2p": 99, "the rest": 1}, "shares_of_the_lowest_empty_state_percent": {"In 5s": 34, "F 2p": 9, "the rest": 57}}, "structure": {"cell": {"a": 7.433, "b": 7.732, "c": 10.634}, "sites": [["Fr", "4e", 0, 0.25, 0.5987], ["Mg", "4c", 0.25, 0.25, 0.25], ["In", "4a", 0, 0, 0], ["F", "4e", 0, 0.25, 0.3006], ["F", "4e", 0, 0.25, 0.9183], ["F", "16j", 0.204, 0.0661, 0.1214]], "relaxed_in": "r²SCAN", "starting_structure": "a guess, made by putting other elements into another crystal's structure, with its cell estimated from like compounds, by learned potentials and a fit to DFT's volumes"}, "ground_state": {"method": "r²SCAN", "program": "our DFT code", "energy_above_hull_meV_per_atom": 0, "magnetic_order": "none"}, "notes_on_the_results": {"notes": ["The rest of the states lies in shells that aren't named, such as most elements' outer s, or in no orbital, as between the atoms. At the conduction-band bottom it is so large that the named shells are a poor description. Most metals' empty p shells aren't projected on, so their neighbours' counts and shares take in part of that weight."]}, "run_times": {"this_property": ["Our DFT code, r²SCAN single point with density of states (18 atoms, 4×4×4 k-mesh, 9×9×9 k-mesh for the density of states): 47 s on 16 vCPUs (Intel Xeon)."]}}